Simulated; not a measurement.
{"property": "local vibrational modes of a defect", "host": "diamond", "formula": "C", "defect": "O on a site of C paired with O on a site of C", "symbol": "O_C–O_C", "charge": "-2", "space_group_of_the_host": "Fd-3m", "series": ["Local modes of O on a site of C paired with another defect, in diamond", "Local modes of O_C–O_C in diamond, by charge", "Local modes of O_C–O_C(-2) across hosts"], "method": "Every value is calculated by DFT, and not measured, in the plane-wave PAW program VASP 6.6.1, and is in the meta-GGA r²SCAN unless it's under another method's name. The cell has 96 sites, on the lattice of r²SCAN in our DFT code, with one mean-value k-point, a cutoff of 500 eV and the PAW files C_GW_new and O_GW_new. Its charge has a uniform background, and its forces no correction for that. Each run began with a rough one in PBEsol, from neutral atoms, whose mismatch in charge can set off a BRMIX warning there. The form and spin that it starts from were the lowest at this charge in HSE06, in a search of many sites, shapes and spins in our DFT code, on an earlier build, in which this charge is stable for some Fermi levels. That leaves out states whose carrier spreads into the host's bands. Such a search misses a lower form in about 4% of cases. r²SCAN relaxed that start, and moved each light atom (O#2 and O#1) by ±0.02 Å along three axes. The other force constants began as the perfect supercell's in r²SCAN, with guessed springs for new bonds. Those that a local mode needs were then calculated, by further moves along it, until at least 95% of it lay along calculated moves. That analysis is by our own code. To compare methods, the screened hybrid HSE06 and the GGAs PBEsol and RPBE were each set to relax the defect in that cell, and to move one light atom there along its stiffest axis. All keep that one lattice. Each method's own would change its values. There is no dispersion term, spin–orbit coupling, temperature or zero-point expansion of the lattice.", "lab_check": "For modes of heavier atoms, r²SCAN passed a check against 45 measured lines in semiconductors, with none in an oxide. It found no mode for one. Its harmonic values of the rest were 2.0% off on average and 9% at worst, and its changes between defects in one host were 8% off, with the right sign in 269 of the 270 that were over 3%. HSE06 was about 2% off, and PBEsol and RPBE 3 to 4% too low. Over both H and heavier atoms, 45 isotope shifts were 4.6% off. Most of the measured lines were read in abstracts, reviews and tables, and no mode in a gap of the host's bands was among them.", "known_error": "In 95 defects in oxides, nitrides and other crystals with wide gaps, a cell of about twice this size changed local modes by 0.5% on average and 2.6% at most, but for one that relaxed otherwise. A 2×2×2 k-mesh changed those of about 120 defects by 0.2% on average and 3% at most. Harder PAW files at 950 eV changed 115 defects' modes by 0.5% on average and 7% at most. Moving every atom changed three defects' by at most 0.2%. A mode near a band's edge can count as local in one cell and not in another, and one can be missed if it's weakly localised, above all in a gap, or if it lies mostly on a displaced neighbour. Under 1,000 cm⁻¹ HSE06's values, which come from its forces, are now and then rough. ", "definitions": "A local mode here lies outside the perfect crystal's phonon bands (over 1% above their top, or in a gap and 2.5% clear of them), and has at least 30% of its kinetic energy on the light atoms and their neighbours. The defect's other atoms may have modes of their own, which are given apart, and only where they were calculated and lie over 2% above the bands. The point group is that of the atoms within about 3 Å of the defect, to 0.05 Å. Modes that it makes degenerate are given as one, at their mean, since the cell's shape and its k-points can split them, and can lower the point group too. Wavenumbers are harmonic unless they're called anharmonic, and are for each element's commonest isotope. Whether a mode shows in infrared absorption or Raman scattering isn't calculated. A light atom's force constants and own wavenumbers are with every other atom held, along its three principal axes, and aren't lines of a spectrum. Its quartiles are those of the wavenumbers among which its kinetic energy along that axis is shared once all atoms move. Inside the host's bands these are rough, since they rest mostly on the perfect crystal's force constants, and are no sharp lines. A small v is a vacancy.", "notes": ["In the search this charge was not stable in r²SCAN, so it may not occur in equilibrium."], "structure_in_r²SCAN": {"shape": "One O lies 0.45 Å from a 4-fold site of C, with 2 C at 1.36 to 1.37 Å. One O lies 0.45 Å from a 4-fold site of C, with 2 C at 1.36 to 1.37 Å. Those two atoms are 2.07 Å apart.", "point_group": "C2h", "atoms_Å": {"O#1": "0.000 0.000 0.000", "O#2": "-0.762 1.777 -0.733", "C#3": "-1.677 2.368 0.083", "C#4": "0.915 -0.591 -0.816", "C#5": "0.058 2.351 -1.661", "C#6": "-0.821 -0.574 0.928"}, "largest_force_left_eV/Å": 0.007}, "electrons_in_r²SCAN": {"net_spin_μB": 0, "least_gap_within_one_spin_at_the_k_point_eV": 1.4, "energies_of_other_net_spins_above_it_unrelaxed_eV": {"2 μB": 1.38}}, "top_of_the_host's_phonon_bands_in_r²SCAN": "1349 cm⁻¹, from the force constants of a perfect cell of 216 sites.", "local_modes": "In r²SCAN none was found about O#2 and O#1, whose motion is shared among the host's own modes, or only weakly localised.", "light_atoms_in_r²SCAN": [{"atom": "O#2", "neighbours_Å": {"C#3": 1.361, "C#5": 1.365}, "angle_between_them_°": 129, "principal_axes": [{"axis": "-0.71 0.05 0.71", "force_constant_eV/Å²": 55.4, "own_wavenumber_cm⁻¹": 970, "quartiles_cm⁻¹": [460, 990, 1270]}, {"axis": "-0.06 0.99 -0.13", "force_constant_eV/Å²": 36.2, "own_wavenumber_cm⁻¹": 785, "quartiles_cm⁻¹": [520, 720, 960]}, {"axis": "0.71 0.13 0.69", "force_constant_eV/Å²": 11.8, "own_wavenumber_cm⁻¹": 448, "quartiles_cm⁻¹": [320, 360, 360]}]}, {"atom": "O#1", "neighbours_Å": {"C#4": 1.361, "C#6": 1.365}, "angle_between_them_°": 129, "principal_axes": [{"axis": "-0.71 0.05 0.71", "force_constant_eV/Å²": 55.3, "own_wavenumber_cm⁻¹": 970, "quartiles_cm⁻¹": [460, 990, 1270]}, {"axis": "-0.06 0.99 -0.13", "force_constant_eV/Å²": 36.2, "own_wavenumber_cm⁻¹": 785, "quartiles_cm⁻¹": [520, 720, 960]}, {"axis": "0.71 0.13 0.70", "force_constant_eV/Å²": 11.8, "own_wavenumber_cm⁻¹": 448, "quartiles_cm⁻¹": [320, 360, 360]}]}], "own_wavenumber_of_O#2_along_its_stiffest_axis": {"by_method_cm⁻¹": {"r²SCAN": 970, "HSE06": 1011, "PBEsol": 959, "RPBE": 948}, "methods'_range_as_%_of_their_mean": 6.5}, "bonds_by_method_Å": {"mean from O#2 to C#3 and C#5": {"r²SCAN": 1.363, "HSE06": 1.357, "PBEsol": 1.367, "RPBE": 1.372}, "mean from O#1 to C#4 and C#6": {"r²SCAN": 1.363, "HSE06": 1.357, "PBEsol": 1.367, "RPBE": 1.372}}, "host_crystal": {"primitive_cell_Å": ["0.0000 1.7799 -1.7799", "-1.7799 -1.7799 0.0000", "0.0000 1.7799 1.7799"], "supercell_matrices": {"96 sites": [[2, 4, 4], [0, 4, 1], [-2, 0, 3]]}}, "run_times": ["r²SCAN relaxation, force constants and local modes, in VASP, in the small cell (96 atoms): 1,519 s on 16 vCPUs (AMD EPYC).", "HSE06 relaxation and displacements, in VASP, in the small cell (96 atoms): 1,118 s on 16 vCPUs (Intel Xeon).", "PBEsol relaxation and displacements, in VASP, in the small cell (96 atoms): 283 s on 16 vCPUs (Intel Xeon).", "RPBE relaxation and displacements, in VASP, in the small cell (96 atoms): 275 s on 16 vCPUs (AMD EPYC).", "r²SCAN single point at another spin, in VASP, in the small cell (96 atoms): 134 s on 16 vCPUs (AMD EPYC)."]}